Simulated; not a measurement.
{"series": "The cleavage of fcc crystals on (1 1 1), with Ni on their sites, 1 in 4 cells", "what_changes": "the crystal", "about": "These values are gathered from the members' own records, and the series may have further members that aren't given here. A pair of members is compared in the methods that have both. The methods disagree on it if two put it in opposite orders, each by more than any stated margin, and it's otherwise too close to tell if one is within that margin. Signs are counted likewise. A percentage is null where the mean size is within the margin. Agreement between methods doesn't show that they're right.", "quantities": [{"quantity": "the change in the relaxed work of separation, in eV for each guest", "methods_and_checks": ["The work of separation is the energy to part the crystal at a cut, per unit area, and so is the sum of the two new faces' energies. The rigid one moves the two sides apart with no atom relaxed, and the traction is its slope with the opening. The relaxed work's change for each guest is the guest's energy on the new face less that in the crystal, which is the segregation energy in Rice and Wang's theory of embrittlement. A negative one weakens the crystal. The number of guests is fixed, as in a fast fracture, and every cell is neutral. r²SCAN relaxed a member in VASP 6.6.1 (a patched build), and any other functional is a single point on its structures, strained to its own lattice but for HSE06 and r²SCAN+rVV10. On the cases calculated so far, the main method missed its check against published measurements, most of them taken from abstracts or at second hand: against solutes' measured enthalpies of segregation to elements' surfaces, the sign was right in 63 of 69. The size was off by 85% (0.33 eV) at the median of 30, and typically 1.7 times the measured one, and the order was right in 87% of the pairs whose measurements differ by over 30%."], "members": [{"member": "Al", "r2SCAN": 0.16, "PBEsol": 0.19, "RPBE": 0.14, "r2SCAN+rVV10": 0.18}, {"member": "Cu", "r2SCAN": 0.26, "PBEsol": 0.26, "RPBE": 0.24, "r2SCAN+rVV10": 0.27}, {"member": "Rh", "note": "From either of two starts, a single point for PBEsol's value kept under half the moments of the state that it repeats, so it may be another magnetic state's. From either of two starts, a single point for RPBE's value kept under half the moments of the state that it repeats, so it may be another magnetic state's. r²SCAN gave the host's atoms at the faces moments of up to 0.76 μB, though the crystal isn't a magnet. It tends to overstate metals' magnetism.", "r2SCAN": -0.14, "PBEsol": -0.12, "RPBE": -0.1, "r2SCAN+rVV10": -0.18}, {"member": "Ir", "note": "From either of two starts, a single point for PBEsol's value kept under half the moments of the state that it repeats, so it may be another magnetic state's. From either of two starts, a single point for RPBE's value kept under half the moments of the state that it repeats, so it may be another magnetic state's. r²SCAN gave the host's atoms at the faces moments of up to 0.36 μB, though the crystal isn't a magnet. It tends to overstate metals' magnetism.", "r2SCAN": 0.04, "PBEsol": -0.04, "RPBE": -0.03, "r2SCAN+rVV10": -0.01}, {"member": "Au", "note": "From either of two starts, a single point for PBEsol's value kept under half the moments of the state that it repeats, so it may be another magnetic state's. From either of two starts, a single point for RPBE's value kept under half the moments of the state that it repeats, so it may be another magnetic state's. ", "r2SCAN": 0.41, "PBEsol": 0.49, "RPBE": 0.46, "r2SCAN+rVV10": 0.41}], "agreement": {"margin": 0.03, "all methods": {"on_each_member's_sign": {"agree": 4, "disagree": 1}, "on_each_pair's_order": {"agree": 10, "disagree": 0}}, "PBEsol against r2SCAN": {"on_each_member's_sign": {"agree": 4, "disagree": 1}, "on_each_pair's_order": {"agree": 10, "disagree": 0}, "mean_difference": 0.01, "mean_absolute_difference_as_percent_of_the_mean_size": 20.8, "mean_absolute_difference_in_changes_between_members_as_percent_of_their_mean_size": 26.5}, "RPBE against r2SCAN": {"on_each_member's_sign": {"agree": 4, "disagree": 0, "too_close_to_tell": 1}, "on_each_pair's_order": {"agree": 10, "disagree": 0}, "mean_difference": -0.004, "mean_absolute_difference_as_percent_of_the_mean_size": 19.8, "mean_absolute_difference_in_changes_between_members_as_percent_of_their_mean_size": 22.7}, "r2SCAN+rVV10 against r2SCAN": {"on_each_member's_sign": {"agree": 4, "disagree": 0, "too_close_to_tell": 1}, "on_each_pair's_order": {"agree": 10, "disagree": 0}, "mean_difference": -0.012, "mean_absolute_difference_as_percent_of_the_mean_size": 11.9, "mean_absolute_difference_in_changes_between_members_as_percent_of_their_mean_size": 14.4}}}, {"quantity": "the change in the peak of the rigid traction, in per cent", "methods_and_checks": ["The work of separation is the energy to part the crystal at a cut, per unit area, and so is the sum of the two new faces' energies. The rigid one moves the two sides apart with no atom relaxed, and the traction is its slope with the opening. The relaxed work's change for each guest is the guest's energy on the new face less that in the crystal, which is the segregation energy in Rice and Wang's theory of embrittlement. A negative one weakens the crystal. The number of guests is fixed, as in a fast fracture, and every cell is neutral. r²SCAN relaxed a member in VASP 6.6.1 (a patched build), and any other functional is a single point on its structures, strained to its own lattice but for HSE06 and r²SCAN+rVV10. On the cases calculated so far, the main method missed its check against published measurements, most of them taken from abstracts or at second hand: against solutes' measured enthalpies of segregation to elements' surfaces, the sign was right in 63 of 69. The size was off by 85% (0.33 eV) at the median of 30, and typically 1.7 times the measured one, and the order was right in 87% of the pairs whose measurements differ by over 30%."], "members": [{"member": "Al", "r2SCAN": 17.2, "PBEsol": 20.9, "RPBE": 18.4, "r2SCAN+rVV10": 17.3}, {"member": "Cu", "r2SCAN": 7.5, "PBEsol": 8.1, "RPBE": 9.0, "r2SCAN+rVV10": 7.5}, {"member": "Rh", "note": "From either of two starts, a single point for PBEsol's value kept under half the moments of the state that it repeats, so it may be another magnetic state's. From either of two starts, a single point for RPBE's value kept under half the moments of the state that it repeats, so it may be another magnetic state's. r²SCAN gave the host's atoms at the faces moments of up to 0.76 μB, though the crystal isn't a magnet. It tends to overstate metals' magnetism.", "r2SCAN": -3.2, "PBEsol": -2.9, "RPBE": -3.2, "r2SCAN+rVV10": -3.2}, {"member": "Ir", "note": "From either of two starts, a single point for PBEsol's value kept under half the moments of the state that it repeats, so it may be another magnetic state's. From either of two starts, a single point for RPBE's value kept under half the moments of the state that it repeats, so it may be another magnetic state's. r²SCAN gave the host's atoms at the faces moments of up to 0.36 μB, though the crystal isn't a magnet. It tends to overstate metals' magnetism.", "r2SCAN": -2.3, "PBEsol": -3.6, "RPBE": -3.7, "r2SCAN+rVV10": -2.3}, {"member": "Au", "note": "From either of two starts, a single point for PBEsol's value kept under half the moments of the state that it repeats, so it may be another magnetic state's. From either of two starts, a single point for RPBE's value kept under half the moments of the state that it repeats, so it may be another magnetic state's. ", "r2SCAN": 22.8, "PBEsol": 21.3, "RPBE": 27.3, "r2SCAN+rVV10": 18.4}], "agreement": {"margin": 1.0, "all methods": {"on_each_member's_sign": {"agree": 5, "disagree": 0}, "on_each_pair's_order": {"agree": 8, "disagree": 0, "too_close_to_tell": 2}}, "PBEsol against r2SCAN": {"on_each_member's_sign": {"agree": 5, "disagree": 0}, "on_each_pair's_order": {"agree": 8, "disagree": 0, "too_close_to_tell": 2}, "mean_difference": 0.36, "mean_absolute_difference_as_percent_of_the_mean_size": 14.0, "mean_absolute_difference_in_changes_between_members_as_percent_of_their_mean_size": 17.2}, "RPBE against r2SCAN": {"on_each_member's_sign": {"agree": 5, "disagree": 0}, "on_each_pair's_order": {"agree": 9, "disagree": 0, "too_close_to_tell": 1}, "mean_difference": 1.16, "mean_absolute_difference_as_percent_of_the_mean_size": 16.2, "mean_absolute_difference_in_changes_between_members_as_percent_of_their_mean_size": 18.6}, "r2SCAN+rVV10 against r2SCAN": {"on_each_member's_sign": {"agree": 5, "disagree": 0}, "on_each_pair's_order": {"agree": 9, "disagree": 0, "too_close_to_tell": 1}, "mean_difference": -0.86, "mean_absolute_difference_as_percent_of_the_mean_size": 8.5, "mean_absolute_difference_in_changes_between_members_as_percent_of_their_mean_size": 12.6}}}]}